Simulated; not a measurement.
{"formula": "RaLaCl4", "space_group": "C2/c", "property": "plasma frequency and Fermi velocity", "method": {"name": "r²SCAN+rVV10", "program": "The DFT code and BoltzTraP2 26.3.1", "known_error": "In our tests on 28 metals, its plasma frequencies missed the measured ones by 13% in the median and were mostly too high, most of all in the magnets Fe and FeSn, at 1.7 and 2.6 times the measured."}, "notes": ["The remaining notes are on the crystal's structure and ground state.", "Nearly all the compounds of Ra from which the hull is built are copies of like elements' compounds, so a missing competing phase is likelier than usual."], "caution": "Some of these results are doubtful; see the notes after them.", "values": {"plasma_frequency_eV": null, "rms_fermi_velocity_1e5_m_per_s": null, "resistivity_times_mean_free_path_1e-16_ohm_m2": null}, "structure": {"cell": {"a": 9.418, "b": 13.52, "c": 6.826, "beta": 122.11}, "sites": [["Ra", "4e", 0, 0.1376, 0.25], ["La", "4e", 0, 0.5034, 0.25], ["Cl", "8f", 0.111, 0.3296, 0.576], ["Cl", "8f", 0.2083, 0.0611, 0.7806]], "relaxed_in": "r²SCAN+rVV10", "starting_structure": "a guess, made by putting other elements into another crystal's structure, with its cell estimated from like compounds, by learned potentials and a fit to DFT's volumes"}, "ground_state": {"method": "r²SCAN+rVV10", "program": "dft", "energy_above_hull_meV_per_atom": 29, "magnetic_order": "none"}, "notes_on_the_results": {"notes": ["The sums over the Fermi surface are at 300 K, without spin–orbit coupling. The plasma frequency is Drude's, unscreened. All electrons are taken to have one mean free path λ, which isn't calculated. Correlations that make electrons heavier are left out. The figures below failed a check, so they are only a guide, and aren't given as values.", "The plasma frequency is 2.26 eV along c, 0.38 normal to the bc plane and 0.08 along b, with a root mean square of 1.33. The root-mean-square velocity is 5.01 × 10⁵ m/s. On their own k-mesh, these sums have 0.082 states per eV and atom at the Fermi level.", "The resistivity times λ is 56.0 × 10⁻¹⁶ Ω m² along c, 890 normal to the bc plane and 25000 along b, with a harmonic mean of 158. A product of over 999 isn't given as a value, since it is only rough, and the k-mesh's noise can make it far too low.", "These figures aren't settled: between the two densest k-meshes that were used, the lowest, the middle and the highest plasma frequency differ by 0.00, 0.04 and 0.32 eV, and their root mean square by 14%.", "A plasma frequency under 0.2 eV may be mostly the k-mesh's noise.", "These figures fail our check of the slopes at some points, where the interpolated ones are about 24% too shallow.", "The remaining notes are on the crystal's structure and ground state.", "The ground state's bands, in r²SCAN+rVV10, touch or overlap only slightly, and that functional can close a real gap."]}, "run_times": {"this_property": ["r²SCAN+rVV10 single point with band energies, 15 runs (12 atoms, 120 k-points): from 13 s (bands at 72 k-points) to 6.6 min (bands at 2,514 k-points) on 16 vCPUs, summing to 43 min.", "BoltzTraP2, band interpolation and Boltzmann transport, 4 runs (12 atoms, 4 bands): from 2 s (72 irreducible k-points) to 9 s (1,268 irreducible k-points) on 4 vCPUs (AMD EPYC), summing to 17 s.", "BoltzTraP2, band interpolation and Boltzmann transport, 2 runs (12 atoms, 4 bands): 30 s (3,568 irreducible k-points) and 5.4 min (10,056 irreducible k-points) on 32 vCPUs.", "Together these used 15 vCPU-hours."]}}